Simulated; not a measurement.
{"series": "Thermal ALD from Ru(chd)(CO)3 and Al(N(CH3)2)3 and then H2", "what_changes": "the film or its face", "about": "These values are gathered from the members' own records, and the series may have further members that aren't given here. A pair of members is compared in the methods that have both. The methods disagree on it if two put it in opposite orders, each by more than any stated margin, and it's otherwise too close to tell if one is within that margin. Signs are counted likewise. A percentage is null where the mean size is within the margin. Agreement between methods doesn't show that they're right.", "quantities": [{"quantity": "the lowest temperature at which the precursor by itself goes on depositing its metal, or a carbide, nitride, oxide or phosphide of it, in K", "methods_and_checks": ["Our own mean-field simulations of thermal ALD on one face of the film, every 25 °C from 50 to 650 °C, with rate constants from plane-wave DFT: rev-vdW-DF2's structures and vibrations, and each functional's single points. Doses are 10 Pa of the precursor for 2 s and 100 Pa of each co-reactant for 10 s. optB88-vdW is close kin to rev-vdW-DF2, and RPBE has no dispersion, which can give a molecule a false barrier to landing. The model has only the film's own surface and buries free carbon only where a quantity says so, so it can miss the decomposition that ends a real window. It assumes that by-products never return, so that an uphill cycle can run, that a dose of Si or B limits itself, and that just one layer of a compound film can react in a cycle, and mixes freely. It also assumes that H and a co-reactant's own species don't crowd the precursor's, though in DFT's layers they do. Many windows rest on that, so a note gives rev-vdW-DF2's value with shared crowding where it differs. Each cycle has its own list of steps, whose choice can change a carbon-bearing precursor's growth hundreds of times, and decide whether there is any. A full layer can jam, since a step's products need their whole size in it, which can give a false lack of growth. Growth can be very sensitive to those sizes: making one residue 7% smaller cut one cycle's a hundredfold, and giving fragments that differ only in H their own sizes, in place of one, moved some onsets by over 200 K, in several functionals alike. Growth counts as the film's where it's near its composition, the precursor doesn't go on depositing with its residues, and no one foreign solid stays favoured, with over one atom a nm² of its foreign elements on the face, through all the doses (in unlimited growth, the precursor's) of the last cycle, or of most of the last ones where they swing. One usually is after some dose, so a real film may be impure. Growth doesn't count as self-limited where a longer dose of the precursor, or of a co-reactant with Al or Zn, was found to raise the deposit steeply, to several layers. All four functionals put every checked deposition from a halide, a carbonyl or RuO4 too far uphill, by about half of its enthalpy's mean size, so a lack of growth, or etching, may be false even where they agree. This model missed our pass mark against published processes (70% of each outcome right, and temperatures within 50 K, better than guessing their median and 75% in order). So did an earlier version, whose cases guided its changes. It ran at its own doses, on flat faces, and is fitted to no case, but wasn't built blind to any. Growth counted, self-limited or not, at any temperature that the paper tried, unless one foreign solid stayed favoured. The figures are rev-vdW-DF2's. Its new cases are too few for a pass. Of 6 processes that grew the metal, it grew it in 3, but all of those are just old cases with one more dose. In 6 that grew an oxide or a nitride, it grew no metal, but nothing else either. For 7 precursors, its temperatures of decomposition were a mean 219 K from the published ones (42% of the absolute temperature; +162 K with its sign), or 120 K (23%; +40 K) if their carbon can become graphite, against 85 K for guessing their median. Many of the published ones are only upper bounds, and one is disputed. On the old cases, which are no test of the changes, it grew the metal in 19 of the 24 that did (RPBE in 4, and rev-vdW-DF2 in 2 if every adsorbate crowds every other), and wrongly in 3 of the 11 that didn't. It was off by 78 K (16%; +58 K) in 18 lowest reported temperatures of growth, against 47 K for guessing, and by 267 K (50%; +255 K) in 8 of decomposition, or 126 K (24%; +37 K) with graphite, against 86 K. Temperatures outside 50 to 650 °C count as those ends, and without graphite 9 of the 15 precursors didn't decompose below 650 °C. Most of the processes that grew the metal burn the ligands of Ru, Rh or Ir, and none confirms the model's growth from a chloride, or of a silicide or an aluminide. The model also missed our pass mark on published processes for Co, Cu, Ni, Pt, W and four nitrides, with no silicide or aluminide among them. They were listed beforehand, but the model was then changed after runs on closely related cycles, and a few weren't calculated. In rev-vdW-DF2 it grew the metal in 13 of 15 that did (7 if every adsorbate crowds every other, and 4 in RPBE), though two of those were only a Cu precursor's own decomposition. The count stayed at 13 until more of nitrogen's steps were added, which made it 14, but that came after these results had been seen, so the gain is no test. It grew the metal in just 2 of 12 more that had been set aside as poorer tests. It grew a conducting nitride in 2 of 10 that did, and only from 450 °C. Of 28 that gave an oxide, another nitride or nothing, it wrongly grew the conductor in 11 (4 with that crowding), and nothing in 14. With O₂ or O₃ as the only co-reactant, all 12 processes of Co, Cu, Ni and W really gave oxides, but it gave the metal in 7. It was off by a mean 122 K (23% of the absolute temperature; +89 K with its sign) in 11 lowest reported temperatures of growth, most of all on the nitrides, against 79 K for guessing their median. In 11 temperatures of decomposition, many only bounds and none on Cu or Ni, it was off by 264 K (51%; +264 K), or 135 K (26%; +84 K) with graphite, against 66 K. Those figures count as 650 °C the 2 that didn't grow below that, and the 7 that didn't decompose (1 with graphite)."], "members": [{"member": "RuAl(100)", "note": "No temperature can be given in RPBE. Any metal from the precursor by itself grows at this compound face's rates, though it would soon cover the face, so such growth may be false. The precursor's carbon has no sink in the model's main runs, so any that stays shuts the face, and limits the growth by assumption. A lack of deposition by the precursor alone, or a window's upper end, is therefore no sign that it's stable. In the other limit, if its carbon can also become graphite with no barrier, which may be too easy, the precursor alone first goes on depositing at 425 °C in rev-vdW-DF2. Only bare C atoms and chains become graphite, so any other fragments can jam the face, and delay that by over 100 K.", "rev-vdW-DF2": 698.0, "r²SCAN+rVV10": 773.0, "optB88-vdW": 698.0}, {"member": "RuAl(110)", "note": "Any metal from the precursor by itself grows at this compound face's rates, though it would soon cover the face, so such growth may be false. The precursor's carbon has no sink in the model's main runs, so any that stays shuts the face, and limits the growth by assumption. A lack of deposition by the precursor alone, or a window's upper end, is therefore no sign that it's stable. In the other limit, if its carbon can also become graphite with no barrier, which may be too easy, the precursor alone first goes on depositing at 175 °C in rev-vdW-DF2. Only bare C atoms and chains become graphite, so any other fragments can jam the face, and delay that by over 100 K.", "rev-vdW-DF2": 473.0, "r²SCAN+rVV10": 498.0, "optB88-vdW": 423.0, "RPBE": 448.0}], "agreement": {"margin": 25.0, "all methods but RPBE": {"on_each_member's_sign": {"agree": 2, "disagree": 0}, "on_each_pair's_order": {"agree": 1, "disagree": 0}}, "all methods": {"on_each_member's_sign": {"agree": 2, "disagree": 0}, "on_each_pair's_order": {"agree": 1, "disagree": 0}}, "r²SCAN+rVV10 against rev-vdW-DF2": {"on_each_member's_sign": {"agree": 2, "disagree": 0}, "on_each_pair's_order": {"agree": 1, "disagree": 0}, "mean_difference": 50.0, "mean_absolute_difference_as_percent_of_the_mean_size": 8.5, "mean_absolute_difference_in_changes_between_members_as_percent_of_their_mean_size": 22.2}, "optB88-vdW against rev-vdW-DF2": {"on_each_member's_sign": {"agree": 2, "disagree": 0}, "on_each_pair's_order": {"agree": 1, "disagree": 0}, "mean_difference": -25.0, "mean_absolute_difference_as_percent_of_the_mean_size": 4.3, "mean_absolute_difference_in_changes_between_members_as_percent_of_their_mean_size": 22.2}}}, {"quantity": "the lowest temperature at which the precursor by itself goes on depositing if its carbon can also become graphite with no barrier, in K", "methods_and_checks": ["Our own mean-field simulations of thermal ALD on one face of the film, every 25 °C from 50 to 650 °C, with rate constants from plane-wave DFT: rev-vdW-DF2's structures and vibrations, and each functional's single points. Doses are 10 Pa of the precursor for 2 s and 100 Pa of each co-reactant for 10 s. optB88-vdW is close kin to rev-vdW-DF2, and RPBE has no dispersion, which can give a molecule a false barrier to landing. The model has only the film's own surface and buries free carbon only where a quantity says so, so it can miss the decomposition that ends a real window. It assumes that by-products never return, so that an uphill cycle can run, that a dose of Si or B limits itself, and that just one layer of a compound film can react in a cycle, and mixes freely. It also assumes that H and a co-reactant's own species don't crowd the precursor's, though in DFT's layers they do. Many windows rest on that, so a note gives rev-vdW-DF2's value with shared crowding where it differs. Each cycle has its own list of steps, whose choice can change a carbon-bearing precursor's growth hundreds of times, and decide whether there is any. A full layer can jam, since a step's products need their whole size in it, which can give a false lack of growth. Growth can be very sensitive to those sizes: making one residue 7% smaller cut one cycle's a hundredfold, and giving fragments that differ only in H their own sizes, in place of one, moved some onsets by over 200 K, in several functionals alike. Growth counts as the film's where it's near its composition, the precursor doesn't go on depositing with its residues, and no one foreign solid stays favoured, with over one atom a nm² of its foreign elements on the face, through all the doses (in unlimited growth, the precursor's) of the last cycle, or of most of the last ones where they swing. One usually is after some dose, so a real film may be impure. Growth doesn't count as self-limited where a longer dose of the precursor, or of a co-reactant with Al or Zn, was found to raise the deposit steeply, to several layers. All four functionals put every checked deposition from a halide, a carbonyl or RuO4 too far uphill, by about half of its enthalpy's mean size, so a lack of growth, or etching, may be false even where they agree. This model missed our pass mark against published processes (70% of each outcome right, and temperatures within 50 K, better than guessing their median and 75% in order). So did an earlier version, whose cases guided its changes. It ran at its own doses, on flat faces, and is fitted to no case, but wasn't built blind to any. Growth counted, self-limited or not, at any temperature that the paper tried, unless one foreign solid stayed favoured. The figures are rev-vdW-DF2's. Its new cases are too few for a pass. Of 6 processes that grew the metal, it grew it in 3, but all of those are just old cases with one more dose. In 6 that grew an oxide or a nitride, it grew no metal, but nothing else either. For 7 precursors, its temperatures of decomposition were a mean 219 K from the published ones (42% of the absolute temperature; +162 K with its sign), or 120 K (23%; +40 K) if their carbon can become graphite, against 85 K for guessing their median. Many of the published ones are only upper bounds, and one is disputed. On the old cases, which are no test of the changes, it grew the metal in 19 of the 24 that did (RPBE in 4, and rev-vdW-DF2 in 2 if every adsorbate crowds every other), and wrongly in 3 of the 11 that didn't. It was off by 78 K (16%; +58 K) in 18 lowest reported temperatures of growth, against 47 K for guessing, and by 267 K (50%; +255 K) in 8 of decomposition, or 126 K (24%; +37 K) with graphite, against 86 K. Temperatures outside 50 to 650 °C count as those ends, and without graphite 9 of the 15 precursors didn't decompose below 650 °C. Most of the processes that grew the metal burn the ligands of Ru, Rh or Ir, and none confirms the model's growth from a chloride, or of a silicide or an aluminide. The model also missed our pass mark on published processes for Co, Cu, Ni, Pt, W and four nitrides, with no silicide or aluminide among them. They were listed beforehand, but the model was then changed after runs on closely related cycles, and a few weren't calculated. In rev-vdW-DF2 it grew the metal in 13 of 15 that did (7 if every adsorbate crowds every other, and 4 in RPBE), though two of those were only a Cu precursor's own decomposition. The count stayed at 13 until more of nitrogen's steps were added, which made it 14, but that came after these results had been seen, so the gain is no test. It grew the metal in just 2 of 12 more that had been set aside as poorer tests. It grew a conducting nitride in 2 of 10 that did, and only from 450 °C. Of 28 that gave an oxide, another nitride or nothing, it wrongly grew the conductor in 11 (4 with that crowding), and nothing in 14. With O₂ or O₃ as the only co-reactant, all 12 processes of Co, Cu, Ni and W really gave oxides, but it gave the metal in 7. It was off by a mean 122 K (23% of the absolute temperature; +89 K with its sign) in 11 lowest reported temperatures of growth, most of all on the nitrides, against 79 K for guessing their median. In 11 temperatures of decomposition, many only bounds and none on Cu or Ni, it was off by 264 K (51%; +264 K), or 135 K (26%; +84 K) with graphite, against 66 K. Those figures count as 650 °C the 2 that didn't grow below that, and the 7 that didn't decompose (1 with graphite)."], "members": [{"member": "RuAl(100)", "note": "No temperature can be given in RPBE. Any metal from the precursor by itself grows at this compound face's rates, though it would soon cover the face, so such growth may be false. The precursor's carbon has no sink in the model's main runs, so any that stays shuts the face, and limits the growth by assumption. A lack of deposition by the precursor alone, or a window's upper end, is therefore no sign that it's stable. In the other limit, if its carbon can also become graphite with no barrier, which may be too easy, the precursor alone first goes on depositing at 425 °C in rev-vdW-DF2. Only bare C atoms and chains become graphite, so any other fragments can jam the face, and delay that by over 100 K.", "rev-vdW-DF2": 698.0, "r²SCAN+rVV10": 773.0, "optB88-vdW": 698.0}, {"member": "RuAl(110)", "note": "Any metal from the precursor by itself grows at this compound face's rates, though it would soon cover the face, so such growth may be false. The precursor's carbon has no sink in the model's main runs, so any that stays shuts the face, and limits the growth by assumption. A lack of deposition by the precursor alone, or a window's upper end, is therefore no sign that it's stable. In the other limit, if its carbon can also become graphite with no barrier, which may be too easy, the precursor alone first goes on depositing at 175 °C in rev-vdW-DF2. Only bare C atoms and chains become graphite, so any other fragments can jam the face, and delay that by over 100 K.", "rev-vdW-DF2": 448.0, "r²SCAN+rVV10": 473.0, "optB88-vdW": 423.0, "RPBE": 448.0}], "agreement": {"margin": 25.0, "all methods but RPBE": {"on_each_member's_sign": {"agree": 2, "disagree": 0}, "on_each_pair's_order": {"agree": 1, "disagree": 0}}, "all methods": {"on_each_member's_sign": {"agree": 2, "disagree": 0}, "on_each_pair's_order": {"agree": 1, "disagree": 0}}, "r²SCAN+rVV10 against rev-vdW-DF2": {"on_each_member's_sign": {"agree": 2, "disagree": 0}, "on_each_pair's_order": {"agree": 1, "disagree": 0}, "mean_difference": 50.0, "mean_absolute_difference_as_percent_of_the_mean_size": 8.7, "mean_absolute_difference_in_changes_between_members_as_percent_of_their_mean_size": 20.0}, "optB88-vdW against rev-vdW-DF2": {"on_each_member's_sign": {"agree": 2, "disagree": 0}, "on_each_pair's_order": {"agree": 1, "disagree": 0}, "mean_difference": -12.5, "mean_absolute_difference_as_percent_of_the_mean_size": 2.2, "mean_absolute_difference_in_changes_between_members_as_percent_of_their_mean_size": 10.0}}}, {"quantity": "the width of the film's window of self-limited growth up to 400 °C, in K (25 for each temperature in it)", "methods_and_checks": ["Our own mean-field simulations of thermal ALD on one face of the film, every 25 °C from 50 to 650 °C, with rate constants from plane-wave DFT: rev-vdW-DF2's structures and vibrations, and each functional's single points. Doses are 10 Pa of the precursor for 2 s and 100 Pa of each co-reactant for 10 s. optB88-vdW is close kin to rev-vdW-DF2, and RPBE has no dispersion, which can give a molecule a false barrier to landing. The model has only the film's own surface and buries free carbon only where a quantity says so, so it can miss the decomposition that ends a real window. It assumes that by-products never return, so that an uphill cycle can run, that a dose of Si or B limits itself, and that just one layer of a compound film can react in a cycle, and mixes freely. It also assumes that H and a co-reactant's own species don't crowd the precursor's, though in DFT's layers they do. Many windows rest on that, so a note gives rev-vdW-DF2's value with shared crowding where it differs. Each cycle has its own list of steps, whose choice can change a carbon-bearing precursor's growth hundreds of times, and decide whether there is any. A full layer can jam, since a step's products need their whole size in it, which can give a false lack of growth. Growth can be very sensitive to those sizes: making one residue 7% smaller cut one cycle's a hundredfold, and giving fragments that differ only in H their own sizes, in place of one, moved some onsets by over 200 K, in several functionals alike. Growth counts as the film's where it's near its composition, the precursor doesn't go on depositing with its residues, and no one foreign solid stays favoured, with over one atom a nm² of its foreign elements on the face, through all the doses (in unlimited growth, the precursor's) of the last cycle, or of most of the last ones where they swing. One usually is after some dose, so a real film may be impure. Growth doesn't count as self-limited where a longer dose of the precursor, or of a co-reactant with Al or Zn, was found to raise the deposit steeply, to several layers. All four functionals put every checked deposition from a halide, a carbonyl or RuO4 too far uphill, by about half of its enthalpy's mean size, so a lack of growth, or etching, may be false even where they agree. This model missed our pass mark against published processes (70% of each outcome right, and temperatures within 50 K, better than guessing their median and 75% in order). So did an earlier version, whose cases guided its changes. It ran at its own doses, on flat faces, and is fitted to no case, but wasn't built blind to any. Growth counted, self-limited or not, at any temperature that the paper tried, unless one foreign solid stayed favoured. The figures are rev-vdW-DF2's. Its new cases are too few for a pass. Of 6 processes that grew the metal, it grew it in 3, but all of those are just old cases with one more dose. In 6 that grew an oxide or a nitride, it grew no metal, but nothing else either. For 7 precursors, its temperatures of decomposition were a mean 219 K from the published ones (42% of the absolute temperature; +162 K with its sign), or 120 K (23%; +40 K) if their carbon can become graphite, against 85 K for guessing their median. Many of the published ones are only upper bounds, and one is disputed. On the old cases, which are no test of the changes, it grew the metal in 19 of the 24 that did (RPBE in 4, and rev-vdW-DF2 in 2 if every adsorbate crowds every other), and wrongly in 3 of the 11 that didn't. It was off by 78 K (16%; +58 K) in 18 lowest reported temperatures of growth, against 47 K for guessing, and by 267 K (50%; +255 K) in 8 of decomposition, or 126 K (24%; +37 K) with graphite, against 86 K. Temperatures outside 50 to 650 °C count as those ends, and without graphite 9 of the 15 precursors didn't decompose below 650 °C. Most of the processes that grew the metal burn the ligands of Ru, Rh or Ir, and none confirms the model's growth from a chloride, or of a silicide or an aluminide. The model also missed our pass mark on published processes for Co, Cu, Ni, Pt, W and four nitrides, with no silicide or aluminide among them. They were listed beforehand, but the model was then changed after runs on closely related cycles, and a few weren't calculated. In rev-vdW-DF2 it grew the metal in 13 of 15 that did (7 if every adsorbate crowds every other, and 4 in RPBE), though two of those were only a Cu precursor's own decomposition. The count stayed at 13 until more of nitrogen's steps were added, which made it 14, but that came after these results had been seen, so the gain is no test. It grew the metal in just 2 of 12 more that had been set aside as poorer tests. It grew a conducting nitride in 2 of 10 that did, and only from 450 °C. Of 28 that gave an oxide, another nitride or nothing, it wrongly grew the conductor in 11 (4 with that crowding), and nothing in 14. With O₂ or O₃ as the only co-reactant, all 12 processes of Co, Cu, Ni and W really gave oxides, but it gave the metal in 7. It was off by a mean 122 K (23% of the absolute temperature; +89 K with its sign) in 11 lowest reported temperatures of growth, most of all on the nitrides, against 79 K for guessing their median. In 11 temperatures of decomposition, many only bounds and none on Cu or Ni, it was off by 264 K (51%; +264 K), or 135 K (26%; +84 K) with graphite, against 66 K. Those figures count as 650 °C the 2 that didn't grow below that, and the 7 that didn't decompose (1 with graphite)."], "members": [{"member": "RuAl(100)", "note": "Any metal from the precursor by itself grows at this compound face's rates, though it would soon cover the face, so such growth may be false. The precursor's carbon has no sink in the model's main runs, so any that stays shuts the face, and limits the growth by assumption. A lack of deposition by the precursor alone, or a window's upper end, is therefore no sign that it's stable. In the other limit, if its carbon can also become graphite with no barrier, which may be too easy, the precursor alone first goes on depositing at 425 °C in rev-vdW-DF2. Only bare C atoms and chains become graphite, so any other fragments can jam the face, and delay that by over 100 K.", "rev-vdW-DF2": 0.0, "r²SCAN+rVV10": 0.0, "optB88-vdW": 0.0, "RPBE": 0.0}, {"member": "RuAl(110)", "note": "Any metal from the precursor by itself grows at this compound face's rates, though it would soon cover the face, so such growth may be false. The precursor's carbon has no sink in the model's main runs, so any that stays shuts the face, and limits the growth by assumption. A lack of deposition by the precursor alone, or a window's upper end, is therefore no sign that it's stable. In the other limit, if its carbon can also become graphite with no barrier, which may be too easy, the precursor alone first goes on depositing at 175 °C in rev-vdW-DF2. Only bare C atoms and chains become graphite, so any other fragments can jam the face, and delay that by over 100 K. ", "rev-vdW-DF2": 0.0, "r²SCAN+rVV10": 0.0, "optB88-vdW": 0.0, "RPBE": 0.0}], "agreement": {"margin": 25.0, "all methods but RPBE": {"on_each_member's_sign": {"agree": 0, "disagree": 0, "too_close_to_tell": 2}, "on_each_pair's_order": {"agree": 0, "disagree": 0, "too_close_to_tell": 1}}, "all methods": {"on_each_member's_sign": {"agree": 0, "disagree": 0, "too_close_to_tell": 2}, "on_each_pair's_order": {"agree": 0, "disagree": 0, "too_close_to_tell": 1}}, "r²SCAN+rVV10 against rev-vdW-DF2": {"on_each_member's_sign": {"agree": 0, "disagree": 0, "too_close_to_tell": 2}, "on_each_pair's_order": {"agree": 0, "disagree": 0, "too_close_to_tell": 1}, "mean_difference": 0.0, "mean_absolute_difference_as_percent_of_the_mean_size": null, "mean_absolute_difference_in_changes_between_members_as_percent_of_their_mean_size": null}, "optB88-vdW against rev-vdW-DF2": {"on_each_member's_sign": {"agree": 0, "disagree": 0, "too_close_to_tell": 2}, "on_each_pair's_order": {"agree": 0, "disagree": 0, "too_close_to_tell": 1}, "mean_difference": 0.0, "mean_absolute_difference_as_percent_of_the_mean_size": null, "mean_absolute_difference_in_changes_between_members_as_percent_of_their_mean_size": null}, "RPBE against rev-vdW-DF2": {"on_each_member's_sign": {"agree": 0, "disagree": 0, "too_close_to_tell": 2}, "on_each_pair's_order": {"agree": 0, "disagree": 0, "too_close_to_tell": 1}, "mean_difference": 0.0, "mean_absolute_difference_as_percent_of_the_mean_size": null, "mean_absolute_difference_in_changes_between_members_as_percent_of_their_mean_size": null}}}]}